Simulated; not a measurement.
{"series": "Adsorption of BF3 on rutile SnO₂(110)", "what_changes": "how the surface is ended", "about": "These values are gathered from the members' own records, and the series may have further members that aren't given here. A pair of members is compared in the methods that have both. The methods disagree on it if two put it in opposite orders, each by more than any stated margin, and it's otherwise too close to tell if one is within that margin. Signs are counted likewise. A percentage is null where the mean size is within the margin. Agreement between methods doesn't show that they're right.", "quantities": [{"quantity": "adsorption energy, in eV", "methods_and_checks": ["Plane-wave PAW DFT, with one adsorbate in a periodic slab's cell. A learned potential proposed the poses, r²SCAN+rVV10 relaxed the best, and the other functionals took its lowest structure, which they relaxed again on metals and left as it was elsewhere, so another form may be lower in them. Each value is for the lowest structure found in which the adsorbate stays whole, counted from the clean slab and the free adsorbate, and is negative for binding. A member that reacted in every start, or in effect in its lowest structure, is missing. Reactions weren't searched for and no barrier was calculated, so a member with no remark on a lower product may be only metastable too. Members can also differ in their cell, as each one's coverage shows, and unlike surfaces in their slab's thickness and in how fully they're ended."], "members": [{"member": "bare rutile SnO₂(110)", "note": "0.8 per nm²; B bonded to the surface's O at 1.53 Å; the search also met a lower product of a reaction, at -2.27 eV in r²SCAN+rVV10; its class is unchecked against measurements", "r²SCAN+rVV10": -1.07, "rev-vdW-DF2": -0.63, "RPBE-D3": -0.26, "HSE06-D3": -0.85, "ωB97M-V": -1.05}, {"member": "fluorinated rutile SnO₂(110), with 4.7 terminal F and 4.7 bridging F per nm²", "note": "0.8 per nm²; no bond to the surface; its class is unchecked against measurements", "r²SCAN+rVV10": -0.45, "rev-vdW-DF2": -0.27, "RPBE-D3": -0.18, "HSE06-D3": -0.33, "ωB97M-V": -0.41}, {"member": "hydroxylated rutile SnO₂(110), with 4.7 terminal OH and 4.7 bridging OH per nm²", "note": "0.8 per nm²; B bonded to the surface's O at 1.49 Å, hydrogen-bonded, with 1 O–H bond of the slab opened; its class is unchecked against measurements", "r²SCAN+rVV10": -1.33, "rev-vdW-DF2": -1.05, "RPBE-D3": -0.81, "HSE06-D3": -1.24, "ωB97M-V": -1.34}], "agreement": {"margin": 0.05, "all methods": {"on_each_member's_sign": {"agree": 3, "disagree": 0}, "on_each_pair's_order": {"agree": 3, "disagree": 0}}, "rev-vdW-DF2 against r²SCAN+rVV10": {"on_each_member's_sign": {"agree": 3, "disagree": 0}, "on_each_pair's_order": {"agree": 3, "disagree": 0}, "mean_difference": 0.3, "mean_absolute_difference_as_percent_of_the_mean_size": 31.6, "mean_absolute_difference_in_changes_between_members_as_percent_of_their_mean_size": 29.5}, "RPBE-D3 against r²SCAN+rVV10": {"on_each_member's_sign": {"agree": 3, "disagree": 0}, "on_each_pair's_order": {"agree": 3, "disagree": 0}, "mean_difference": 0.533, "mean_absolute_difference_as_percent_of_the_mean_size": 56.1, "mean_absolute_difference_in_changes_between_members_as_percent_of_their_mean_size": 61.4}, "HSE06-D3 against r²SCAN+rVV10": {"on_each_member's_sign": {"agree": 3, "disagree": 0}, "on_each_pair's_order": {"agree": 3, "disagree": 0}, "mean_difference": 0.143, "mean_absolute_difference_as_percent_of_the_mean_size": 15.1, "mean_absolute_difference_in_changes_between_members_as_percent_of_their_mean_size": 14.8}, "ωB97M-V against r²SCAN+rVV10": {"on_each_member's_sign": {"agree": 3, "disagree": 0}, "on_each_pair's_order": {"agree": 3, "disagree": 0}, "mean_difference": 0.0167, "mean_absolute_difference_as_percent_of_the_mean_size": 2.5, "mean_absolute_difference_in_changes_between_members_as_percent_of_their_mean_size": 5.7}}}]}